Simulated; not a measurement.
{"property": "migration barrier, by several methods", "host": "InGaAs2", "host_structure": "ordered zinc-blende", "defect": "interstitial Na", "charge": 1, "unpaired_electrons": 0, "definition": "The highest point of the lowest path that was found on which the guest can travel without end in at least one direction, counted from the defect's lowest form (a form is a relaxed local minimum), at a fixed charge and spin. As for diffusion in equilibrium, the path needn't pass through that form, though a guest that starts there has to get out of it first. The guest may take a host atom's site while that atom stays beside it (within 3.3 Å for the lowest form, unless the path has a lower one, and about 4.7 Å on the way, or 0.3 Å more in the larger cell). It leaves out the energy to form the defect, and any trapping at others. That path is r²SCAN's, for travel within the (0 0 1) plane. Only this charge was tried. It needn't be the stable one at a given Fermi level.", "in_every_method": "The structures are r²SCAN's, in fixed supercells on the host's r²SCAN lattice, and the other methods' values are at those. A method shares the doubts of those that it builds on. There is no zero-point, thermal or spin–orbit term, and the two functionals have no added dispersion term. The values are for supercells with no spin polarisation, and a state with opposite moments on two parts of the defect can be lower. A charged cell has a uniform background, and no correction, which would nearly cancel in a barrier.", "check_against_measurements": "The measured barriers were of guests and vacancies, mostly in silicon, all under 2.1 eV, and none of a halogen. RPA+ and CCSD(T) came no nearer than r²SCAN. The search can miss a lower form or path, which no later method would mend, and a measured barrier can include trapping or be along a harder direction.", "methods": [{"method": "r²SCAN", "program": "dft", "how": "Plane-wave PAW DFT, on the host's r²SCAN lattice, with the supercell fixed and all atoms free. Forms were relaxed from many starts and joined by climbing-image elastic bands, in r²SCAN at 420 eV, in 64 sites with 2×2×2 k-points. The search then went on from its low forms and hops in 144 sites with one mean-value k-point. In all it took 81 relaxations and 21 bands in r²SCAN. r²SCAN's barrier is from single points on the deciding structures, at 520 eV with 2×2×2 k-points. Those runs were made earlier, and aren't among the times below.", "known_error": "It missed 20 measured barriers in covalent semiconductors by 0.11 eV on average (at worst 0.75 too low).", "barrier_eV": 0.81}, {"method": "HSE06", "program": "dft", "how": "r²SCAN's value, plus the change from r²SCAN to HSE06 in self-consistent single points, in 64 sites at 520 eV with 2×2×2 k-points.", "known_error": "It missed 20 measured barriers in covalent semiconductors by 0.14 eV on average (at worst 0.76 too low).", "barrier_eV": 0.81}, {"method": "RPA+ on r²SCAN's orbitals", "program": "dft", "how": "r²SCAN's value, plus the change from r²SCAN to exact exchange with random-phase correlation and a local short-range correction, evaluated once on r²SCAN's orbitals. That is for the whole cell of 64 sites at 500 eV, without the cores' correlation, at the one k-point (½, ½, 0).", "known_error": "It missed 19 measured barriers in covalent semiconductors by 0.11 eV on average (at worst 0.78 too low). Another k-point moved its change by up to 0.24 eV in a test with a small gap, and by 0.03 or less in four others.", "barrier_eV": 0.82, "each_run_with_its_scf": ["38.0 minutes on 32 vCPUs, with 27 GiB", "35.7 minutes on 32 vCPUs, with 27 GiB"]}, {"method": "RPA+ on HSE06's orbitals", "program": "dft", "how": "HSE06's value, plus the change from HSE06 to exact exchange with random-phase correlation and a local short-range correction, evaluated once on HSE06's orbitals. That is for the whole cell of 64 sites at 500 eV, without the cores' correlation, at the one k-point (½, ½, 0).", "known_error": "It missed 20 measured barriers in covalent semiconductors by 0.11 eV on average (at worst 0.77 too low). Other k-points moved its change by up to 0.05 eV in five hops in Si and Ge.", "doubts": ["Some of these results are doubtful; see the notes after them."], "barrier_eV": 0.82, "each_run_with_its_scf": ["28.2 minutes on 60 vCPUs, with 49 GiB", "27.3 minutes on 60 vCPUs, with 49 GiB"], "notes_on_the_results": {"doubts": ["The program warned of gap_may_close, as given below."]}}, {"method": "CCSD(T) embedded in RPA+", "program": "dft", "how": "The value in RPA+ on HSE06's orbitals, plus the change when coupled cluster with singles, doubles and perturbative triples replaces it for a region around the defect, in the same cell and at the same k-point. It keeps about 8 to 11 virtual natural orbitals for each occupied one, with an MP2 correction for more. The rest of the crystal stays in RPA+.", "known_error": "It missed 20 measured barriers in covalent semiconductors by 0.11 eV on average (at worst 0.73 too low). A larger region or more virtual orbitals moved it by up to 0.03 eV in five simple closed-shell hops.", "why_null": "It wasn't run, since a region of whole shells, with all the nearest neighbours of the atoms that change, would have over about 48 occupied orbitals, the limit that was set for these machines' memory.", "barrier_eV": null}], "warnings_in_those_runs": {"gap_may_close": "In an SCF for embedding: The band gap may be spurious or overestimated because this calculation uses exact exchange with too few k-points."}, "structures": {"about": "r²SCAN's places in the smaller cell, in Å, of the atoms near the change, at the minimum and then at the saddle, where like atoms are paired by nearness. The saddle needn't lie beside the minimum, so the arrows needn't show a single hop, and an atom's periodic image may be nearer to the guest than the place that is shown.", "unit_cell_ang": [[4.153, 0.0, 0.0], [0.0, 4.153, 0.0], [0.0, 0.0, 5.924]], "supercell_ang": [[0.0, 0.0, 11.847], [8.305, 8.305, 5.924], [-8.305, 8.305, -5.924]], "atoms": ["Na 0.00 0.00 0.00 → 1.02 0.00 -0.75", "As 0.00 -2.14 -1.62 → -0.01 -2.20 -1.66", "As 0.00 2.14 -1.62 → -0.01 2.20 -1.66", "As 2.14 0.00 1.63 → 2.16 0.00 1.63", "Ga 0.00 0.00 -3.02 → -0.13 0.00 -3.16", "As -2.14 0.00 1.62 → -2.02 0.00 1.57", "In 2.15 -2.15 0.00 → 2.15 -2.33 0.10", "In 2.15 2.15 0.00 → 2.15 2.34 0.10", "Ga 0.00 0.00 3.03 → 0.04 0.00 2.96", "In -2.15 -2.15 0.00 → -2.06 -2.10 0.00", "In -2.15 2.16 0.00 → -2.06 2.10 0.00"]}, "run_times": ["r²SCAN single point, in the DFT code, 2 runs (65 atoms): 20 to 23 s each on 16 vCPUs (AMD EPYC).", "HSE06 single point, in the DFT code, 2 runs (65 atoms): 135 to 204 s each on 16 vCPUs (AMD EPYC).", "RPA+ single point on r²SCAN's orbitals, in the DFT code, 2 runs (65 atoms): 2,145 to 2,283 s each on 32 vCPUs (AMD EPYC).", "RPA+ single point on HSE06's orbitals, in the DFT code, with no result, 2 runs (65 atoms): 1,077 to 1,120 s each on 32 vCPUs (AMD EPYC).", "RPA+ single point on HSE06's orbitals, in the DFT code, 2 runs (65 atoms): 1,637 to 1,693 s each on 60 vCPUs (AMD EPYC)."]}